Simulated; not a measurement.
{"property": "local vibrational modes of a defect", "host": "zinc-blende GaAs", "formula": "GaAs", "defect": "N on a site of As paired with an interstitial H", "symbol": "N_As–H_i", "charge": "0", "space_group_of_the_host": "F-43m", "series": ["Local modes of an interstitial H paired with another defect, in zinc-blende GaAs", "Local modes of N_As–H_i in zinc-blende GaAs, by charge", "Local modes of N_As–H_i(0) across hosts"], "method": "Every value is calculated by DFT, and not measured, in the plane-wave PAW program VASP 6.6.1, and is in the meta-GGA r²SCAN unless it's under another method's name. The cell has 64 sites, on the lattice of r²SCAN in our DFT code, with a shifted 2×2×2 k-mesh, a cutoff of 500 eV and the PAW files As_GW, Ga_d_GW, H_GW and N_GW_new. Each run began with a rough one in PBEsol. The form and spin that it starts from were the lowest at this charge in HSE06, in a search of many sites, shapes and spins in our DFT code, on an earlier build, in which this charge is stable for some Fermi levels. That leaves out states whose carrier spreads into the host's bands. Such a search misses a lower form in about 4% of cases. r²SCAN relaxed that start, and moved each light atom (H#1 and N#2) by ±0.02 Å along three axes. The other force constants began as the perfect supercell's in r²SCAN, with guessed springs for new bonds. Those that a local mode needs were then calculated, by further moves along it, until at least 95% of it lay along calculated moves. That analysis is by our own code. To compare methods, r²SCAN, the screened hybrid HSE06 and the GGAs PBEsol and RPBE were each set to relax the defect in a cell of 64 sites with one k-point, and to move it there along the highest of those modes, up to three (only the highest of a degenerate set), allowing for a small change in their shape. All keep that one lattice. Each method's own would change its values. A stretch's anharmonic levels solve Schrödinger's equation on r²SCAN's curve along that mode alone. That leaves out its coupling to bends, rotation and the neighbours' own motion, which matters most for H between two atoms or in a strong hydrogen bond. There is no dispersion term, spin–orbit coupling, temperature or zero-point expansion of the lattice.", "lab_check": "For modes of H, r²SCAN passed a check against 43 measured lines, mostly stretches, in Si, Ge, III–V and II–VI compounds and oxides. Taking the anharmonic fundamental where one is given, it was 3.3% off on average and 12% at worst, and its changes between defects in one host were 15% off, with the right sign in all 61 that were over 3%. Ten of those stretches have only a harmonic value, which was 5% too high on average. With the same anharmonic shifts, HSE06 was about 4% off (mostly too high), PBEsol 6% (mostly too low) and RPBE 3%. For modes of heavier atoms, r²SCAN passed a check against 45 measured lines in semiconductors, with none in an oxide. It found no mode for one. Its harmonic values of the rest were 2.0% off on average and 9% at worst, and its changes between defects in one host were 8% off, with the right sign in 269 of the 270 that were over 3%. HSE06 was about 2% off, and PBEsol and RPBE 3 to 4% too low. Over both H and heavier atoms, 45 isotope shifts were 4.6% off. Most of the measured lines were read in abstracts, reviews and tables, and no mode in a gap of the host's bands was among them.", "known_error": "No larger cell was tried in this host. In silicon, a cell of this size with this k-mesh mostly gave wavenumbers up to 3% lower than one of 216 sites, and another structure for H beside Pt or Ag. Harder PAW files at 950 eV changed 115 defects' modes by 0.5% on average and 7% at most. Moving every atom changed three defects' by at most 0.2%. A mode near a band's edge can count as local in one cell and not in another, and one can be missed if it's weakly localised, above all in a gap, or if it lies mostly on a displaced neighbour. Under 1,000 cm⁻¹ HSE06's values, which come from its forces, are now and then rough. ", "definitions": "A local mode here lies outside the perfect crystal's phonon bands (over 1% above their top, or in a gap and 2.5% clear of them), and has at least 30% of its kinetic energy on the light atoms and their neighbours. The defect's other atoms may have modes of their own, which are given apart, and only where they were calculated and lie over 2% above the bands. The point group is that of the atoms within about 3 Å of the defect, to 0.05 Å. Modes that it makes degenerate are given as one, at their mean, since the cell's shape and its k-points can split them, and can lower the point group too. Wavenumbers are harmonic unless they're called anharmonic, and are for each element's commonest isotope. Whether a mode shows in infrared absorption or Raman scattering isn't calculated. A light atom's force constants and own wavenumbers are with every other atom held, along its three principal axes, and aren't lines of a spectrum. Its quartiles are those of the wavenumbers among which its kinetic energy along that axis is shared once all atoms move. Inside the host's bands these are rough, since they rest mostly on the perfect crystal's force constants, and are no sharp lines. A small v is a vacancy.", "notes": ["In the search this charge was stable over less than 0.15 eV of Fermi levels in HSE06, so it may not occur in equilibrium."], "structure_in_r²SCAN": {"shape": "One H lies between the sites, with 1 N at 1.05 Å and 4 Ga at 2.16 to 2.46 Å. One N lies 0.54 Å from a 4-fold site of As, with 1 H at 1.05 Å and 3 Ga at 2.05 Å. Those two atoms are 1.05 Å apart.", "point_group": "C3v", "atoms_Å": {"H#1": "0.000 0.000 0.000", "N#2": "0.604 0.604 0.604", "Ga#3": "1.636 -0.840 1.637", "Ga#4": "1.636 1.637 -0.840", "Ga#5": "-0.841 1.636 1.636", "Ga#6": "-1.248 -1.247 -1.248"}, "largest_force_left_eV/Å": 0.005}, "electrons_in_r²SCAN": {"net_spin_μB": 1, "moments_in_the_atoms'_spheres_μB": {"N#2": 0.08, "Ga#6": 0.22}, "least_gap_within_one_spin_at_the_k_point_eV": 0.61, "energies_of_other_net_spins_above_it_unrelaxed_with_64_sites_and_one_k_point_eV": {"3 μB": 1.74}}, "top_of_the_host's_phonon_bands_in_r²SCAN": "285 cm⁻¹, from the force constants of a perfect cell of 216 sites. Those lack the long-range field of the longest longitudinal optical waves, which may lie higher, or in a gap. Without that field a gap among the optical bands can also close, and a mode in it then isn't listed.", "local_modes": [{"r²SCAN_wavenumber_cm⁻¹": 2889, "degeneracy": 1, "lies": "913% above the host's phonon bands", "motion": "It mainly stretches N#2–H#1.", "shares_of_its_kinetic_energy": {"H#1": 0.93, "N#2": 0.07}, "moves_for_a_longest_of_1": {"H#1": "-0.58 -0.58 -0.58", "N#2": "0.04 0.04 0.04"}, "changes_of_bonds_with_those_moves": {"H#1–N#2": 1.07}, "direction_of_H#1's_move": "0° from a ⟨111⟩ direction", "isotopes_in_r²SCAN": [{"change": "D in place of H at H#1", "wavenumber_cm⁻¹": 2112, "shift_cm⁻¹": -777.0, "ratio_of_H's_to_D's": 1.368}, {"change": "¹⁵N in place of ¹⁴N at N#2", "wavenumber_cm⁻¹": 2882, "shift_cm⁻¹": -6.4}], "anharmonic_in_r²SCAN": {"fundamental_cm⁻¹": 2529, "change_from_the_harmonic_%": -12.5, "first_overtone_cm⁻¹": 4601, "fundamental_with_D_cm⁻¹": 1927, "ratio_of_H's_to_D's": 1.312, "change_in_N#2–H#1_in_Å_and_energy_in_eV": ["-0.284 2.626", "-0.142 0.430", "0.000 0.000", "0.142 0.195", "0.284 0.512", "0.425 0.748", "0.567 0.905", "0.709 1.105"], "notes": ["So large a change makes both values rough."]}, "by_method_with_64_sites_and_one_k_point_cm⁻¹": {"r²SCAN": 2895, "HSE06": 3023, "PBEsol": 2853, "RPBE": 2876}, "methods'_range_as_%_of_their_mean": 5.9}, {"r²SCAN_wavenumber_cm⁻¹": 966, "degeneracy": 2, "split_in_this_cell_into_cm⁻¹": [966, 966], "lies": "239% above the host's phonon bands", "motion": "H#1 moves across its bond to N#2: a bend, or wag.", "shares_of_its_kinetic_energy": {"H#1": 0.95, "N#2": 0.05}, "isotopes_in_r²SCAN": [{"change": "D in place of H at H#1", "wavenumber_cm⁻¹": 705, "shift_cm⁻¹": -261.0, "ratio_of_H's_to_D's": 1.37}, {"change": "¹⁵N in place of ¹⁴N at N#2", "wavenumber_cm⁻¹": 964, "shift_cm⁻¹": -1.5}], "by_method_with_64_sites_and_one_k_point_cm⁻¹": {"r²SCAN": 965, "HSE06": 979, "PBEsol": 909, "RPBE": 920}, "methods'_range_as_%_of_their_mean": 7.4}, {"r²SCAN_wavenumber_cm⁻¹": 453, "degeneracy": 2, "split_in_this_cell_into_cm⁻¹": [453, 453], "lies": "59% above the host's phonon bands", "shares_of_its_kinetic_energy": {"N#2": 0.88, "H#1": 0.04, "Ga#5": 0.03, "Ga#3": 0.03, "Ga#4": 0.03}, "isotopes_in_r²SCAN": [{"change": "D in place of H at H#1", "wavenumber_cm⁻¹": 441, "shift_cm⁻¹": -11.7, "ratio_of_H's_to_D's": 1.027}, {"change": "¹⁵N in place of ¹⁴N at N#2", "wavenumber_cm⁻¹": 439, "shift_cm⁻¹": -13.4}], "by_method_with_64_sites_and_one_k_point_cm⁻¹": {"r²SCAN": 457, "HSE06": 457, "PBEsol": 440, "RPBE": 444}, "methods'_range_as_%_of_their_mean": 3.9}, {"r²SCAN_wavenumber_cm⁻¹": 406, "degeneracy": 1, "lies": "42% above the host's phonon bands", "shares_of_its_kinetic_energy": {"N#2": 0.83, "H#1": 0.06, "Ga#3": 0.03, "Ga#4": 0.03, "Ga#5": 0.03}, "moves_for_a_longest_of_1": {"H#1": "-0.58 -0.57 -0.57", "N#2": "-0.58 -0.58 -0.58", "Ga#3": "0.06 0.00 0.06", "Ga#4": "0.06 0.06 0.00", "Ga#5": "0.00 0.06 0.06"}, "changes_of_bonds_with_those_moves": {"N#2–Ga#5": 0.23, "N#2–Ga#4": 0.24, "N#2–Ga#3": 0.24}, "direction_of_N#2's_move": "0° from a ⟨111⟩ direction", "isotopes_in_r²SCAN": [{"change": "D in place of H at H#1", "wavenumber_cm⁻¹": 394, "shift_cm⁻¹": -11.6, "ratio_of_H's_to_D's": 1.03}, {"change": "¹⁵N in place of ¹⁴N at N#2", "wavenumber_cm⁻¹": 394, "shift_cm⁻¹": -11.4}]}], "light_atoms_in_r²SCAN": [{"atom": "H#1", "neighbours_Å": {"N#2": 1.046}, "principal_axes": [{"axis": "-0.58 -0.58 -0.58", "force_constant_eV/Å²": 28.9, "own_wavenumber_cm⁻¹": 2792, "quartiles_cm⁻¹": [2890, 2890, 2890]}, {"axis": "-0.74 0.67 0.07", "force_constant_eV/Å²": 3.31, "own_wavenumber_cm⁻¹": 946, "quartiles_cm⁻¹": [970, 970, 970]}, {"axis": "-0.35 -0.46 0.81", "force_constant_eV/Å²": 3.31, "own_wavenumber_cm⁻¹": 946, "quartiles_cm⁻¹": [970, 970, 970]}], "harmonic_zero_point_energy_saved_by_D_meV": 83}, {"atom": "N#2", "neighbours_Å": {"H#1": 1.046, "Ga#5": 2.054, "Ga#4": 2.054, "Ga#3": 2.054}, "principal_axes": [{"axis": "-0.58 -0.58 -0.58", "force_constant_eV/Å²": 36.0, "own_wavenumber_cm⁻¹": 836, "quartiles_cm⁻¹": [410, 410, 410]}, {"axis": "-0.55 -0.25 0.80", "force_constant_eV/Å²": 11.6, "own_wavenumber_cm⁻¹": 475, "quartiles_cm⁻¹": [450, 450, 450]}, {"axis": "-0.61 0.78 -0.17", "force_constant_eV/Å²": 11.6, "own_wavenumber_cm⁻¹": 475, "quartiles_cm⁻¹": [450, 450, 450]}]}], "bonds_by_method_with_64_sites_and_one_k_point_Å": {"H#1–N#2": {"r²SCAN": 1.047, "HSE06": 1.039, "PBEsol": 1.057, "RPBE": 1.05}}, "host_crystal": {"primitive_cell_Å": ["2.8340 -2.8341 0.0000", "-2.8340 0.0000 -2.8340", "2.8340 2.8341 0.0000"], "supercell_matrices": {"64 sites": [[2, 4, 2], [2, 0, 2], [2, 0, -2]]}}, "run_times": ["r²SCAN relaxation, force constants and local modes, in VASP, in the small cell, on a 2×2×2 k-mesh (65 atoms): 11,570 s on 32 vCPUs (Intel Xeon).", "r²SCAN relaxation and displacements, in VASP, in the small cell (65 atoms): 1,381 s on 32 vCPUs (AMD EPYC).", "HSE06 relaxation and displacements, in VASP, in the small cell (65 atoms): 4,001 s on 32 vCPUs (Intel Xeon).", "PBEsol relaxation and displacements, in VASP, in the small cell (65 atoms): 665 s on 32 vCPUs (Intel Xeon).", "RPBE relaxation and displacements, in VASP, in the small cell (65 atoms): 899 s on 32 vCPUs (AMD EPYC).", "r²SCAN single point at another spin, in VASP, in the small cell (65 atoms): 255 s on 32 vCPUs (AMD EPYC)."]}